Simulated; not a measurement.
{"material": "P-6m2 WC(10-10) on Fd-3m ZnRh₂O₄(110)", "family": "metals on semiconductors and insulators", "design": {"substrate": "ZnRh2O4", "film": "WC", "fit": 1}, "method": "One abrupt interface between two stoichiometric slabs in vacuum, at 0 K, with the film strained to the substrate. Indices are on the axes of each space group's standard setting. Each crystal was relaxed beforehand in r²SCAN+rVV10 in VASP. The learned potential PET-MAD ranked its faces and endings, and with D3 chose the arrangement, and but for magnetic metals and some other magnets set the film's thinning and inner displacements and each slab's far face, which DFT holds as they are. r²SCAN+rVV10 in our DFT code (PAW, 480 eV, dipole correction) relaxed up to 6 Å on each side of the interface, and the same atoms of each slab alone, for up to three pairs of endings. The values are those of the pair with the highest work of separation less the cost of its two cuts, which is the potential's less what the bare slabs gain in DFT. Band edges are those of the unstrained bulk crystals in HSE06, plus any spin–orbit shift from r²SCAN in VASP, lined up by the atoms' potentials in each slab's middle, and followed to the interface along any field there.", "check_against_measurements": {"summary": "The barriers were compared with published measurements on 249 pairs, whatever face was measured and with a pair's two barriers related by its measured gap, and were 0.45 eV off for electrons and 0.53 for holes (root mean square), with the largest misses on wide gaps. Their differences between two substrates under one metal beat predicting none, though for electrons only narrowly without the gaps of over 5 eV, but those between two metals on one substrate didn't: they were 0.44 eV off against 0.38, though 70% of those measured at 0.2 eV or more had the right sign. The works were compared with those of 62 pairs, mostly from liquid drops on ceramics or glass and then raised by 28% (the median by which the solid metals' calculated surface energies exceed their liquids' measured surface tensions), and were 0.76 J/m² too high on average, most of all on nitrides, SiC and diamond, and their differences were worse than predicting none (1.04 against 0.54 J/m²). The dipole is unchecked. Where two metals' barriers were calculated to differ by 0.65 eV or more, the measured difference was typically a third of that, so a ranking of metals is the calculation's, and may not hold in real contacts. The 25 electron barriers that were calculated at 0.6 eV or less, with 1.5 eV or more for holes, were 0.5 eV too low on average. About a fifth of the library was added after this comparison: most of its magnets, ordered alloys and semimetals, every crystal of over 24 atoms, and those with Pr, Nd or a noble gas. Eleven electron barriers with those metals, seven of them Cr's, were then 0.77 eV off, or 0.43 without Cr on BN, which was 2.2 eV too low. Three more were stopped unfinished.", "properties": {"electron barrier": {"bar": "missed, with an error in a change of substrate of 0.63 eV, against a bar of 0.40 and 1.31 for predicting no change", "least_change_taken_as_resolved": "0.65 eV"}, "hole barrier": {"bar": "missed, with an error in a change of substrate of 0.80 eV, against a bar of 0.40 and 1.71 for predicting no change", "least_change_taken_as_resolved": "0.8 eV"}}, "failed": {"a barrier's change between two metals on one substrate": "an error of 0.44 eV, against a bar of 0.40 and 0.38 for predicting no change", "work of separation": "an error in a change of 1.04 J/m², against a bar of 0.45 and 0.54 for predicting no change"}}, "known_limit": "Against measurements of liquid metals on crystals with a gap, this method's works of separation did worse than predicting no change. They are those of ideal, clean faces, and can be many times the measured ones, above all on diamond, SiC and nitrides. Our DFT code often warns that a k-mesh, which is shifted off Γ, lacks the crystal's symmetry. For 107 bulk crystals with that warning, the HSE06 gaps were within 0.1 eV of VASP's. Its effect on the slabs is untested.", "warnings": ["Nothing tests how far the two crystals would react in time, or whether this interface could be grown. Other faces, endings or oxygen contents can give very different values."], "caution": "Some of these results are doubtful; see the notes after them.", "substrate": {"formula": "ZnRh2O4", "space_group": "Fd-3m", "lattice_lengths_A": [8.506, 8.506, 8.506], "face": "(110)", "cells_in_the_ending": 1, "outer_planes_before_relaxing": "RhO₂, Zn₂Rh₂O₄ at 1.5 Å, Rh₂O₄ at 3.0 Å (the cut goes through a plane of Rh₂O₄, and leaves it partly filled, with RhO₂)", "on_the_relaxed_bare_face": "each element's outermost atom lies at a depth of 0.0 Å for Rh, 0.3 Å for O and 2.0 Å for Zn", "hse06_gap_eV": 2.93, "r2scan_rvv10_gap_without_spin_orbit_coupling_eV": 1.38, "spin_orbit_coupling_included": true, "bare_ionisation_energy_eV": 6.22, "bare_electron_affinity_eV": 3.29}, "film": {"formula": "WC", "space_group": "P-6m2", "lattice_lengths_A": [2.905, 2.905, 2.833], "face": "(10-10)", "cells_in_the_ending": 1, "outer_planes_before_relaxing": "C, W at 0.8 Å, C at 2.5 Å", "on_the_relaxed_bare_face": "each element's outermost atom lies at a depth of 0.0 Å for C and 0.6 Å for W", "note": "The lattice lengths are the unstrained crystal's, and the bare levels the strained film's.", "bare_work_function_eV": 5.41}, "fit": "6 cells of WC(10-10) on 1 of ZnRh₂O₄(110), with [1-210] along [1-10], in 51.2 Å² and 172 atoms; the film is strained by +3.5% and +0.1% in the plane and −1.0% along its normal", "values": {"electron_barrier_eV": 1.47, "hole_barrier_eV": 1.47, "work_of_separation_J_per_m2": 2.93, "shortest_distance_across_A": 1.36, "interface_dipole_eV": 0.65}, "standard_errors": {}, "definitions": {"electron_barrier_eV": "The substrate's conduction edge less the Fermi level.", "hole_barrier_eV": "The Fermi level less the substrate's valence edge.", "work_of_separation_J_per_m2": "The energy to part the interface into two relaxed slabs, with the film still strained.", "shortest_distance_across_A": "The shortest distance between an atom of the substrate and one of the film.", "interface_dipole_eV": "How far joining raises the film's levels against the substrate's, from where a common vacuum level puts them."}, "search": ["the learned potential PET-MAD, with D3's dispersion, relaxed 30 placings of 3 pairs of endings, and has a work of separation of 2.47 J/m² for this one", "ZnRh₂O₄ ends, before relaxing and in one cell of its face, in RhO₂, Zn₂Rh₂O₄ at 1.5 Å, Rh₂O₄ at 3.0 Å (the cut goes through a plane of Rh₂O₄, and leaves it partly filled, with RhO₂)", "WC ends, before relaxing and in one cell of its face, in C, W at 0.8 Å, C at 2.5 Å"], "other_endings": ["in the same DFT with ZnRh₂O₄ ending in RhO₂, Zn₂Rh₂O₄ at 1.6 Å (the cut goes through a plane of Rh₂O₄, and leaves it partly filled, with RhO₂), which ranks 0.27 J/m² behind: electron barrier 1.52 eV, hole barrier 1.42 eV, dipole −0.10 eV and work of separation 2.68 J/m², with a bare ionisation energy of 6.93 eV for ZnRh₂O₄ and C–O nearest across (its joined cell's furthest atom, of O, moved 1.11 Å; less sure, for states deep in a bare slab's gap and the start of a reaction or of mixing)", "in the same DFT with ZnRh₂O₄ ending in ZnRhO₂, Rh₂O₄ at 1.5 Å (the cut goes through a plane of Zn₂Rh₂O₄, and leaves it partly filled, with ZnRhO₂), which ranks 0.87 J/m² behind: electron barrier 1.78 eV, hole barrier 1.15 eV, dipole +0.15 eV and work of separation 2.14 J/m², with a bare ionisation energy of 6.41 eV for ZnRh₂O₄ and C–O nearest across (its joined cell's furthest atom, of O, moved 0.51 Å; less sure, for a field in a slab and states deep in a bare slab's gap)"], "bonding": "shortest distance across 1.36 Å (C–O, the film's atom first); contacts within 1.17 times their covalent radii and 0.7 Å of both atoms' shortest: C–O 3.9 per nm² at 1.36–1.37 Å, C–Rh 3.9 per nm² at 1.94–2.24 Å", "structure": {"cell_A": [[6.014, 0.0, 0.0], [0.0, 8.506, 0.0], [0.0, 0.0, 50.4]], "symbols": "Rh O O Zn Zn Rh Rh O O O O O O Rh Rh O O Zn Zn Rh Rh O O O O O O Rh Rh O O Zn Zn Rh Rh O O O O O O Rh Rh O O Zn Zn Rh Rh O O O O O O Rh Rh O O Zn Zn Rh Rh O O O O O O Rh Rh O O Zn Zn Rh Rh O O O O O O Rh Rh O O Zn Zn Rh Rh O O O O O O Rh Rh O O Zn Zn Rh Rh O O O O O O Rh W C W C W C W C W C W C W C W C W C W C W C W C W C W C W C W C W C W C W C W C W C W C W C W C W C W C W C W C W C W C", "substrate_atoms": 112, "positions_from_the_learned_potential_A": [[6.01, 3.13, 7.22], [3.01, 1.21, 7.53], [0.0, 1.22, 7.43], [0.0, 6.81, 9.31], [3.01, 4.03, 9.13], [4.48, 1.06, 8.73], [1.53, 1.06, 8.73], [1.36, 3.16, 8.76], [1.63, 7.59, 8.87], [4.65, 3.16, 8.76], [4.39, 7.59, 8.87], [0.0, 1.15, 10.17], [3.01, 0.99, 10.18], [3.01, 7.47, 10.3], [0.0, 3.19, 10.28], [6.01, 5.24, 10.44], [3.01, 5.41, 10.44], [3.01, 2.09, 11.82], [0.0, 0.04, 11.81], [1.5, 5.32, 11.83], [4.51, 5.32, 11.83], [4.41, 7.36, 11.82], [4.64, 3.26, 11.8], [1.61, 7.36, 11.82], [1.38, 3.26, 11.79], [3.01, 5.4, 13.2], [0.0, 5.23, 13.2], [0.0, 3.19, 13.32], [3.01, 7.44, 13.32], [3.01, 0.98, 13.43], [0.0, 1.15, 13.43], [0.0, 6.38, 14.82], [3.01, 4.25, 14.82], [4.51, 1.06, 14.82], [1.5, 1.06, 14.82], [1.39, 3.11, 14.82], [1.62, 7.52, 14.82], [4.63, 3.11, 14.82], [4.39, 7.52, 14.82], [0.0, 1.15, 16.21], [3.01, 0.98, 16.21], [3.01, 7.44, 16.32], [0.0, 3.19, 16.32], [0.0, 5.23, 16.44], [3.01, 5.4, 16.44], [3.01, 2.13, 17.83], [0.0, 0.0, 17.83], [1.5, 5.32, 17.83], [4.51, 5.32, 17.83], [4.39, 7.36, 17.83], [4.63, 3.27, 17.83], [1.62, 7.36, 17.83], [1.39, 3.27, 17.83], [3.01, 5.4, 19.21], [0.0, 5.23, 19.21], [0.0, 3.19, 19.33], [3.01, 7.44, 19.33], [3.01, 0.98, 19.45], [0.0, 1.15, 19.45], [0.0, 6.38, 20.83], [3.01, 4.25, 20.83], [4.51, 1.06, 20.83], [1.5, 1.06, 20.83], [1.39, 3.11, 20.83], [1.62, 7.52, 20.83], [4.63, 3.11, 20.83], [4.39, 7.52, 20.83], [0.0, 1.15, 22.22], [3.01, 0.98, 22.22], [3.01, 7.44, 22.34], [0.0, 3.19, 22.34], [0.0, 5.23, 22.45], [3.01, 5.4, 22.45], [3.01, 2.13, 23.84], [0.0, 0.0, 23.84], [1.5, 5.32, 23.84], [4.51, 5.32, 23.84], [4.39, 7.36, 23.84], [4.63, 3.27, 23.84], [1.62, 7.36, 23.84], [1.39, 3.27, 23.84], [3.01, 5.4, 25.23], [0.0, 5.23, 25.23], [0.0, 3.19, 25.35], [3.01, 7.44, 25.35], [3.01, 0.98, 25.46], [0.0, 1.15, 25.46], [0.0, 6.37, 26.83], [3.01, 4.24, 26.84], [4.51, 1.06, 26.84], [1.5, 1.07, 26.84], [1.39, 3.11, 26.84], [1.61, 7.52, 26.84], [4.62, 3.1, 26.83], [4.4, 7.52, 26.84], [6.01, 1.16, 28.23], [3.01, 0.96, 28.23], [3.01, 7.42, 28.34], [6.01, 3.21, 28.36], [6.01, 5.29, 28.48], [3.0, 5.39, 28.48], [3.0, 2.38, 29.67], [6.01, 8.27, 29.6], [1.51, 5.26, 29.85], [4.5, 5.26, 29.85], [4.35, 7.38, 29.84], [4.63, 3.3, 29.75], [1.66, 7.38, 29.84], [1.37, 3.29, 29.75], [3.0, 4.9, 31.12], [6.01, 5.11, 31.16], [3.01, 0.09, 31.05], [4.49, 0.52, 43.18], [5.99, 1.94, 42.5], [6.0, 0.53, 40.8], [4.5, 1.94, 39.95], [4.5, 0.52, 38.29], [6.0, 1.94, 37.47], [6.0, 0.53, 35.81], [4.49, 1.95, 34.98], [4.52, 0.53, 33.29], [6.01, 1.97, 32.71], [1.48, 0.52, 43.18], [2.98, 1.94, 42.5], [2.99, 0.53, 40.8], [1.49, 1.94, 39.95], [1.49, 0.52, 38.29], [3.0, 1.94, 37.47], [2.99, 0.53, 35.81], [1.5, 1.95, 34.98], [1.47, 0.53, 33.29], [3.0, 1.82, 32.47], [4.49, 3.36, 43.18], [5.99, 4.78, 42.5], [6.0, 3.36, 40.8], [4.5, 4.78, 39.95], [4.5, 3.36, 38.29], [6.0, 4.78, 37.47], [6.0, 3.36, 35.77], [4.5, 4.76, 34.94], [4.51, 3.32, 33.25], [6.01, 4.81, 32.49], [1.48, 3.36, 43.18], [2.98, 4.78, 42.5], [2.99, 3.36, 40.8], [1.49, 4.78, 39.95], [1.49, 3.36, 38.29], [3.0, 4.78, 37.47], [2.99, 3.36, 35.77], [1.49, 4.76, 34.94], [1.49, 3.32, 33.25], [3.0, 4.79, 32.49], [4.49, 6.19, 43.18], [5.99, 7.61, 42.5], [6.0, 6.2, 40.8], [4.5, 7.61, 39.95], [4.5, 6.19, 38.29], [6.0, 7.61, 37.47], [6.0, 6.19, 35.79], [4.5, 7.61, 35.01], [4.52, 6.23, 33.34], [6.0, 7.6, 32.72], [1.48, 6.19, 43.18], [2.98, 7.61, 42.5], [2.99, 6.2, 40.8], [1.49, 7.61, 39.95], [1.49, 6.19, 38.29], [3.0, 7.61, 37.47], [2.99, 6.19, 35.79], [1.49, 7.61, 35.01], [1.48, 6.23, 33.33], [3.0, 7.62, 32.67]], "relaxed_positions_A": [[6.01, 3.13, 7.22], [3.01, 1.21, 7.53], [0.0, 1.22, 7.43], [0.0, 6.81, 9.31], [3.01, 4.03, 9.13], [4.48, 1.06, 8.73], [1.53, 1.06, 8.73], [1.36, 3.16, 8.76], [1.63, 7.59, 8.87], [4.65, 3.16, 8.76], [4.39, 7.59, 8.87], [0.0, 1.15, 10.17], [3.01, 0.99, 10.18], [3.01, 7.47, 10.3], [0.0, 3.19, 10.28], [6.01, 5.24, 10.44], [3.01, 5.41, 10.44], [3.01, 2.09, 11.82], [0.0, 0.04, 11.81], [1.5, 5.32, 11.83], [4.51, 5.32, 11.83], [4.41, 7.36, 11.82], [4.64, 3.26, 11.8], [1.61, 7.36, 11.82], [1.38, 3.26, 11.79], [3.01, 5.4, 13.2], [0.0, 5.23, 13.2], [0.0, 3.19, 13.32], [3.01, 7.44, 13.32], [3.01, 0.98, 13.43], [0.0, 1.15, 13.43], [0.0, 6.38, 14.82], [3.01, 4.25, 14.82], [4.51, 1.06, 14.82], [1.5, 1.06, 14.82], [1.39, 3.11, 14.82], [1.62, 7.52, 14.82], [4.63, 3.11, 14.82], [4.39, 7.52, 14.82], [0.0, 1.15, 16.21], [3.01, 0.98, 16.21], [3.01, 7.44, 16.32], [0.0, 3.19, 16.32], [0.0, 5.23, 16.44], [3.01, 5.4, 16.44], [3.01, 2.13, 17.83], [0.0, 0.0, 17.83], [1.5, 5.32, 17.83], [4.51, 5.32, 17.83], [4.39, 7.36, 17.83], [4.63, 3.27, 17.83], [1.62, 7.36, 17.83], [1.39, 3.27, 17.83], [3.01, 5.4, 19.21], [0.0, 5.23, 19.21], [0.0, 3.19, 19.33], [3.01, 7.44, 19.33], [3.01, 0.98, 19.45], [0.0, 1.15, 19.45], [0.0, 6.38, 20.83], [3.01, 4.25, 20.83], [4.51, 1.06, 20.83], [1.5, 1.06, 20.83], [1.39, 3.11, 20.83], [1.62, 7.52, 20.83], [4.63, 3.11, 20.83], [4.39, 7.52, 20.83], [0.0, 1.15, 22.22], [3.01, 0.98, 22.22], [3.01, 7.44, 22.34], [0.0, 3.19, 22.34], [0.0, 5.23, 22.45], [3.01, 5.4, 22.45], [3.01, 2.13, 23.84], [0.0, 0.0, 23.84], [1.5, 5.32, 23.84], [4.51, 5.32, 23.84], [4.39, 7.36, 23.84], [4.63, 3.27, 23.84], [1.62, 7.36, 23.84], [1.39, 3.27, 23.84], [3.01, 5.4, 25.23], [0.0, 5.23, 25.23], [0.0, 3.19, 25.35], [3.01, 7.44, 25.35], [3.01, 0.98, 25.46], [0.0, 1.15, 25.46], [-0.0, 6.39, 26.82], [3.01, 4.23, 26.83], [4.51, 1.06, 26.85], [1.5, 1.06, 26.85], [1.39, 3.1, 26.84], [1.61, 7.53, 26.83], [4.62, 3.1, 26.84], [4.4, 7.53, 26.83], [6.01, 1.16, 28.25], [3.01, 0.97, 28.25], [3.01, 7.42, 28.32], [6.01, 3.19, 28.37], [6.01, 5.27, 28.45], [3.01, 5.39, 28.44], [3.01, 2.37, 29.7], [6.01, 8.32, 29.71], [1.51, 5.28, 29.82], [4.5, 5.28, 29.82], [4.36, 7.37, 29.8], [4.63, 3.31, 29.77], [1.65, 7.37, 29.8], [1.38, 3.31, 29.77], [3.01, 5.06, 31.11], [6.01, 5.17, 31.14], [3.0, 0.13, 30.99], [4.5, 0.55, 43.11], [6.0, 1.96, 42.42], [6.01, 0.55, 40.72], [4.5, 1.96, 39.87], [4.5, 0.55, 38.21], [6.01, 1.96, 37.39], [6.01, 0.55, 35.74], [4.5, 1.98, 34.89], [4.52, 0.54, 33.24], [6.01, 1.98, 32.64], [1.49, 0.55, 43.11], [2.99, 1.96, 42.42], [3.0, 0.55, 40.72], [1.5, 1.96, 39.87], [1.5, 0.55, 38.21], [3.0, 1.96, 37.39], [3.0, 0.55, 35.72], [1.5, 1.98, 34.89], [1.49, 0.54, 33.24], [3.0, 1.86, 32.42], [4.5, 3.38, 43.11], [6.0, 4.8, 42.42], [6.01, 3.38, 40.72], [4.5, 4.8, 39.87], [4.5, 3.38, 38.21], [6.01, 4.8, 37.39], [6.01, 3.39, 35.7], [4.51, 4.79, 34.87], [4.51, 3.33, 33.18], [6.01, 4.84, 32.47], [1.49, 3.38, 43.11], [2.99, 4.8, 42.42], [3.0, 3.38, 40.72], [1.5, 4.8, 39.87], [1.5, 3.38, 38.21], [3.0, 4.8, 37.39], [3.0, 3.38, 35.71], [1.5, 4.79, 34.87], [1.49, 3.33, 33.18], [3.0, 4.83, 32.45], [4.5, 6.22, 43.11], [6.0, 7.63, 42.42], [6.01, 6.22, 40.72], [4.5, 7.63, 39.87], [4.5, 6.22, 38.21], [6.01, 7.63, 37.39], [6.01, 6.21, 35.72], [4.51, 7.64, 34.93], [4.53, 6.25, 33.28], [6.01, 7.63, 32.64], [1.49, 6.22, 43.11], [2.99, 7.63, 42.42], [3.0, 6.22, 40.72], [1.5, 7.63, 39.87], [1.5, 6.22, 38.21], [3.0, 7.63, 37.39], [3.0, 6.21, 35.72], [1.49, 7.64, 34.93], [1.48, 6.25, 33.27], [3.0, 7.63, 32.65]], "largest_force_eV_per_A": 0.071}, "notes_on_the_results": {"warnings": ["The slab of ZnRh₂O₄ carries a field, by which its levels are put 0.16 eV higher at the interface than in its middle. The values are less sure for that.", "Alone, the slab of ZnRh₂O₄ has states deep in its gap, as a face that isn't fully reconstructed does. Its bare levels, the dipole and the work may therefore be far from a real surface's, and so may the line-up where the crystals hardly bond.", "The joined cell has rearranged, moving an atom of Rh in ZnRh₂O₄ by 1.3 Å, and another search could end elsewhere."]}, "run_times": ["structure search with the learned potential PET-MAD and D3 (172 atoms): 350 s on 16 vCPUs (Intel Xeon).", "r²SCAN+rVV10 potentials and edges of a bulk crystal in our DFT code (14 atoms): 10 s on 16 vCPUs (AMD EPYC).", "HSE06 band edges of a bulk crystal in our DFT code (14 atoms): 31 s on 16 vCPUs (Intel Xeon).", "r²SCAN+rVV10 relaxation of a slab in our DFT code, 7 runs (60 to 172 atoms): 86 to 1,408 s each on 16 vCPUs (AMD EPYC, Intel Xeon).", "r²SCAN+rVV10 single point of a slab in our DFT code, 3 runs (172 atoms): 260 to 350 s each on 60 vCPUs (Intel Xeon).", "r²SCAN+rVV10 single point of a slab in our DFT code, 4 runs (60 to 112 atoms): 39 to 168 s each on 16 vCPUs (AMD EPYC)."]}